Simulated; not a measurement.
{"formula": "AuInCr4S8", "space_group": "F-43m", "property": "magnetic ground state among collinear orders", "method": {"name": "r²SCAN", "program": "dft", "known_error": "On insulators without a U in our tests, it told rightly whether a magnet has a net moment or is an antiferromagnet in 124 of 135, missed measured ordered moments by 0.4 μB on average, and gave an order to 9 of 22 that really have none. Its competing phases and elements may have used one too. Put on one zero, their energies agreed within 0.13 meV per atom in nine of ten, but about one magnetic run in fifty ended in another state."}, "notes": ["The moments are spins alone, and a site's is that within a sphere whose radius is about 0.4 of its atom's shortest bond.", "A label such as S1 counts that element's sites, in the structure's order.", "The values with spin–orbit coupling rest on a further run, with no atom moved and the spins started along c. All the others leave it out."], "caution": "Some of these results are doubtful; see the notes after them.", "values": {"magnetic_order": "ferromagnetic", "kind_of_order_is_decided_in_this_method": true, "net_moment_μB_per_formula_unit": 12.0, "magnetisation_T": 0.52, "site_moments_μB": {"Au": -0.05, "Cr": 2.78, "S1": -0.05, "S2": -0.09}, "with_spin_orbit": {"sizes_of_spin_moments_μB": {"Cr": 2.78}, "net_spin_moment_μB_per_formula_unit": 12.0}, "without_it_on_the_same_k_points": {"sizes_of_spin_moments_μB": {"Cr": 2.78}, "net_spin_moment_μB_per_formula_unit": 12.0}, "list_of_orders": [{"order": "parallel spins", "energy_meV_per_magnetic_atom": 0}, {"order": "spins opposed in none of the Cr–Cr pairs at 3.50 Å, half at 3.72 Å and half at 6.26 Å", "energy_meV_per_magnetic_atom": 5.2}, {"order": "spins opposed in none of the Cr–Cr pairs at 3.50 Å, 2/3 at 3.72 Å and 2/3 at 6.26 Å", "energy_meV_per_magnetic_atom": 7.5}, {"order": "spins opposed in 2/3 of the Cr–Cr pairs at 3.50 Å, none at 3.72 Å and 2/3 at 6.26 Å", "energy_meV_per_magnetic_atom": 26}]}, "structure": {"cell": {"a": 10.216}, "sites": [["Au", "4a", 0, 0, 0], ["In", "4c", 0.25, 0.25, 0.25], ["Cr", "16e", 0.6288, 0.6288, 0.6288], ["S", "16e", 0.3891, 0.3891, 0.3891], ["S", "16e", 0.8614, 0.8614, 0.8614]], "relaxed_in": "r²SCAN", "starting_structure": "a guess, made by putting other elements into another crystal's structure, and relaxing or resizing it with learned potentials"}, "ground_state": {"method": "r²SCAN", "program": "dft", "energy_above_hull_meV_per_atom": 0}, "notes_on_the_results": {"notes": ["By their coarse meshes of k-points, the list's energies can be several meV off.", "This is the lowest state found from seven collinear starts. The list's distances and energies, per Cr, are from rougher runs with fewer k-points, on the structure relaxed from parallel spins. With the full k-points, and relaxed only where that promised a gain, the best other state lies 5.5 meV per Cr higher. The gap depends on the magnetic order: on the k-points of the final runs in r²SCAN, an order with opposed spins at +5.5 meV per Cr has a gap about 0.8 eV wider than the given order's. The list leaves out further states, from +41 up.", "Without a U, the gap in r²SCAN of a compound with moments on an open d shell can be several times too narrow."]}}